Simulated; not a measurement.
{"property": "local vibrational modes of a defect", "host": "4H-SiC", "formula": "SiC", "defect": "an interstitial C paired with an interstitial O", "symbol": "C_i–O_i", "charge": "+1", "space_group_of_the_host": "P6_3mc", "series": ["Local modes of an interstitial C paired with another defect, in 4H-SiC", "Local modes of C_i–O_i in 4H-SiC, by charge", "Local modes of C_i–O_i(+1) across hosts"], "method": "Every value is calculated by DFT, and not measured, in the plane-wave PAW program VASP 6.6.1, and is in the meta-GGA r²SCAN unless it's under another method's name. The cell has 96 sites, on the lattice of r²SCAN in our DFT code, with one mean-value k-point, a cutoff of 500 eV and the PAW files C_GW_new, O_GW_new and Si. Its charge has a uniform background, and its forces no correction for that. Each run began with a rough one in PBEsol, from neutral atoms, whose mismatch in charge can set off a BRMIX warning there. The form and spin that it starts from were the lowest at this charge in HSE06, in a search of many sites, shapes and spins in our DFT code, on an earlier build, in which this charge is stable for some Fermi levels. That leaves out states whose carrier spreads into the host's bands. Such a search misses a lower form in about 4% of cases. r²SCAN relaxed that start, and moved each light atom (C#1 and O#2) by ±0.02 Å along three axes. The other force constants began as the perfect supercell's in r²SCAN, with guessed springs for new bonds. Those that a local mode needs were then calculated, by further moves along it, until at least 95% of it lay along calculated moves. That analysis is by our own code. To compare methods, the screened hybrid HSE06 and the GGAs PBEsol and RPBE were each set to relax the defect in that cell, and to move it there along the highest of those modes, up to three (only the highest of a degenerate set), allowing for a small change in their shape. All keep that one lattice. Each method's own would change its values. There is no dispersion term, spin–orbit coupling, temperature or zero-point expansion of the lattice.", "lab_check": "For modes of heavier atoms, r²SCAN passed a check against 45 measured lines in semiconductors, with none in an oxide. It found no mode for one. Its harmonic values of the rest were 2.0% off on average and 9% at worst, and its changes between defects in one host were 8% off, with the right sign in 269 of the 270 that were over 3%. HSE06 was about 2% off, and PBEsol and RPBE 3 to 4% too low. Over both H and heavier atoms, 45 isotope shifts were 4.6% off. Most of the measured lines were read in abstracts, reviews and tables, and no mode in a gap of the host's bands was among them.", "known_error": "In 95 defects in oxides, nitrides and other crystals with wide gaps, a cell of about twice this size changed local modes by 0.5% on average and 2.6% at most, but for one that relaxed otherwise. A 2×2×2 k-mesh changed those of about 120 defects by 0.2% on average and 3% at most. Harder PAW files at 950 eV changed 115 defects' modes by 0.5% on average and 7% at most. Moving every atom changed three defects' by at most 0.2%. A mode near a band's edge can count as local in one cell and not in another, and one can be missed if it's weakly localised, above all in a gap, or if it lies mostly on a displaced neighbour. Under 1,000 cm⁻¹ HSE06's values, which come from its forces, are now and then rough. ", "definitions": "A local mode here lies outside the perfect crystal's phonon bands (over 1% above their top, or in a gap and 2.5% clear of them), and has at least 30% of its kinetic energy on the light atoms and their neighbours. The defect's other atoms may have modes of their own, which are given apart, and only where they were calculated and lie over 2% above the bands. The point group is that of the atoms within about 3 Å of the defect, to 0.05 Å. Modes that it makes degenerate are given as one, at their mean, since the cell's shape and its k-points can split them, and can lower the point group too. Wavenumbers are harmonic unless they're called anharmonic, and are for each element's commonest isotope. Whether a mode shows in infrared absorption or Raman scattering isn't calculated. A light atom's force constants and own wavenumbers are with every other atom held, along its three principal axes, and aren't lines of a spectrum. Its quartiles are those of the wavenumbers among which its kinetic energy along that axis is shared once all atoms move. Inside the host's bands these are rough, since they rest mostly on the perfect crystal's force constants, and are no sharp lines. A small v is a vacancy.", "structure_in_r²SCAN": {"shape": "One C lies between the sites, with 2 C at 1.43 to 1.48 Å and 1 Si at 1.72 Å. One O lies 0.85 Å from a 4-fold site of C, with 1 C at 1.47 Å and 2 Si at 1.66 to 1.74 Å. Those two atoms are 2.18 Å apart. Of the host's other atoms, these have drawn apart: Si–C from 1.90 to 2.90 Å and Si–C from 1.89 to 2.78 Å.", "point_group": "Cs", "atoms_Å": {"C#1": "0.000 0.000 0.000", "O#2": "0.002 0.582 -2.099", "C#3": "0.001 -0.503 1.342", "C#4": "0.001 1.251 -0.790", "Si#5": "0.002 1.055 -3.687", "Si#6": "0.001 -1.005 -1.392"}, "largest_force_left_eV/Å": 0.006}, "electrons_in_r²SCAN": {"net_spin_μB": 1, "moments_in_the_atoms'_spheres_μB": {"C#1": 0.33}, "least_gap_within_one_spin_at_the_k_point_eV": 1.62, "energies_of_other_net_spins_above_it_unrelaxed_eV": {"3 μB": 2.86}}, "top_of_the_host's_phonon_bands_in_r²SCAN": "956 cm⁻¹, from the force constants of a perfect cell of 160 sites. Those lack the long-range field of the longest longitudinal optical waves, which may lie higher, or in a gap. Without that field a gap among the optical bands can also close, and a mode in it then isn't listed.", "local_modes": [{"r²SCAN_wavenumber_cm⁻¹": 1436, "degeneracy": 1, "lies": "50% above the host's phonon bands", "motion": "It mainly stretches C#3–C#1.", "shares_of_its_kinetic_energy": {"C#1": 0.7, "C#3": 0.23, "Si#6": 0.02, "O#2": 0.02}, "moves_for_a_longest_of_1": {"C#1": "0.00 0.12 -0.99", "O#2": "0.00 -0.06 0.14", "C#3": "0.00 -0.19 0.54", "C#4": "0.00 -0.09 0.12", "Si#6": "0.00 0.08 0.09"}, "changes_of_bonds_with_those_moves": {"C#1–C#3": 1.55, "C#1–C#4": -0.77, "C#1–Si#6": -0.85, "O#2–Si#5": 0.17, "O#2–Si#6": -0.15}, "direction_of_C#1's_move": "7° from the c axis", "isotopes_in_r²SCAN": [{"change": "¹³C in place of ¹²C at C#1", "wavenumber_cm⁻¹": 1397, "shift_cm⁻¹": -39.3}, {"change": "¹⁸O in place of ¹⁶O at O#2", "wavenumber_cm⁻¹": 1435, "shift_cm⁻¹": -1.5}, {"change": "¹³C in place of ¹²C at C#3", "wavenumber_cm⁻¹": 1424, "shift_cm⁻¹": -12.6}], "by_method_cm⁻¹": {"r²SCAN": 1436, "HSE06": 1452, "PBEsol": 1426, "RPBE": 1418}, "methods'_range_as_%_of_their_mean": 2.4}, {"r²SCAN_wavenumber_cm⁻¹": 1097, "degeneracy": 1, "lies": "15% above the host's phonon bands", "motion": "It's shared by C#1 and O#2.", "shares_of_its_kinetic_energy": {"C#1": 0.46, "C#4": 0.34, "O#2": 0.1, "Si#6": 0.06}, "moves_for_a_longest_of_1": {"C#1": "0.00 -0.97 -0.23", "O#2": "0.00 -0.13 -0.38", "C#3": "0.00 0.15 -0.04", "C#4": "-0.01 0.86 0.09", "Si#5": "0.00 -0.02 0.06", "Si#6": "0.00 0.12 0.21"}, "changes_of_bonds_with_those_moves": {"C#1–C#3": -0.21, "C#1–C#4": 1.38, "C#1–Si#6": -1.0, "O#2–C#4": 0.87, "O#2–Si#5": -0.4}, "direction_of_C#1's_move": "77° from the c axis", "isotopes_in_r²SCAN": [{"change": "¹³C in place of ¹²C at C#1", "wavenumber_cm⁻¹": 1080, "shift_cm⁻¹": -17.2}, {"change": "¹⁸O in place of ¹⁶O at O#2", "wavenumber_cm⁻¹": 1094, "shift_cm⁻¹": -3.9}, {"change": "¹³C in place of ¹²C at C#4", "wavenumber_cm⁻¹": 1084, "shift_cm⁻¹": -13.3}], "by_method_cm⁻¹": {"r²SCAN": 1097, "HSE06": 1122, "PBEsol": 1076, "RPBE": 1075}, "methods'_range_as_%_of_their_mean": 4.2}, {"r²SCAN_wavenumber_cm⁻¹": 1050, "degeneracy": 1, "lies": "10% above the host's phonon bands", "shares_of_its_kinetic_energy": {"O#2": 0.61, "C#4": 0.09, "C#1": 0.09, "Si#5": 0.07, "C#3": 0.05, "Si#6": 0.03}, "moves_for_a_longest_of_1": {"C#1": "0.00 -0.43 -0.06", "O#2": "0.00 -0.15 0.99", "C#3": "0.00 0.14 -0.29", "C#4": "0.00 0.11 -0.43", "Si#5": "0.00 0.12 -0.23", "Si#6": "0.00 0.15 0.04"}, "changes_of_bonds_with_those_moves": {"C#1–C#3": -0.42, "C#1–C#4": 0.65, "C#1–Si#6": -0.41, "O#2–C#4": -1.14, "O#2–Si#5": 1.24, "O#2–Si#6": -0.66}, "direction_of_O#2's_move": "9° from the c axis", "isotopes_in_r²SCAN": [{"change": "¹³C in place of ¹²C at C#1", "wavenumber_cm⁻¹": 1045, "shift_cm⁻¹": -5.2}, {"change": "¹⁸O in place of ¹⁶O at O#2", "wavenumber_cm⁻¹": 1013, "shift_cm⁻¹": -37.0}], "by_method_cm⁻¹": {"r²SCAN": 1050, "HSE06": 1078, "PBEsol": 1039, "RPBE": 1028}, "methods'_range_as_%_of_their_mean": 4.8}, {"r²SCAN_wavenumber_cm⁻¹": 659, "degeneracy": 1, "lies": "in the gap between the host's phonon bands, from 627 to 740 cm⁻¹", "shares_of_its_kinetic_energy": {"O#2": 0.29, "Si#6": 0.21, "C#4": 0.06, "Si#5": 0.06}, "moves_for_a_longest_of_1": {"C#1": "0.00 -0.05 -0.17", "O#2": "0.00 0.97 0.25", "C#3": "0.00 -0.03 -0.20", "C#4": "0.00 0.30 0.44", "Si#5": "0.00 -0.06 -0.32", "Si#6": "0.00 -0.61 0.20"}, "changes_of_bonds_with_those_moves": {"O#2–C#4": -0.14, "O#2–Si#5": 0.26, "O#2–Si#6": 1.43}, "direction_of_O#2's_move": "75° from the c axis", "isotopes_in_r²SCAN": [{"change": "¹⁸O in place of ¹⁶O at O#2", "wavenumber_cm⁻¹": 649, "shift_cm⁻¹": -9.7}, {"change": "³⁰Si in place of ²⁸Si at Si#6", "wavenumber_cm⁻¹": 654, "shift_cm⁻¹": -4.5}]}], "light_atoms_in_r²SCAN": [{"atom": "C#1", "neighbours_Å": {"C#3": 1.433, "C#4": 1.479, "Si#6": 1.717}, "principal_axes": [{"axis": "0.00 -0.05 1.00", "force_constant_eV/Å²": 68.8, "own_wavenumber_cm⁻¹": 1248, "quartiles_cm⁻¹": [860, 1440, 1440]}, {"axis": "0.00 1.00 0.05", "force_constant_eV/Å²": 35.6, "own_wavenumber_cm⁻¹": 898, "quartiles_cm⁻¹": [520, 1050, 1100]}, {"axis": "1.00 0.00 0.00", "force_constant_eV/Å²": 4.44, "own_wavenumber_cm⁻¹": 317, "quartiles_cm⁻¹": [230, 250, 340]}]}, {"atom": "O#2", "neighbours_Å": {"C#4": 1.47, "Si#5": 1.657, "Si#6": 1.737}, "principal_axes": [{"axis": "0.00 -0.21 0.98", "force_constant_eV/Å²": 54.5, "own_wavenumber_cm⁻¹": 962, "quartiles_cm⁻¹": [920, 1050, 1050]}, {"axis": "0.00 0.98 0.21", "force_constant_eV/Å²": 27.2, "own_wavenumber_cm⁻¹": 680, "quartiles_cm⁻¹": [470, 660, 830]}, {"axis": "1.00 0.00 0.00", "force_constant_eV/Å²": 5.58, "own_wavenumber_cm⁻¹": 308, "quartiles_cm⁻¹": [220, 260, 340]}]}], "bonds_by_method_Å": {"mean from C#1 to C#3 and C#4": {"r²SCAN": 1.456, "HSE06": 1.455, "PBEsol": 1.45, "RPBE": 1.457}, "O#2–C#4": {"r²SCAN": 1.47, "HSE06": 1.452, "PBEsol": 1.458, "RPBE": 1.472}}, "host_crystal": {"primitive_cell_Å": ["3.0779 0.0000 0.0000", "-1.5390 2.6655 0.0000", "0.0000 0.0000 10.0772"], "supercell_matrices": {"96 sites": [[4, 2, 0], [-2, 2, 0], [1, 2, 1]]}}, "run_times": ["r²SCAN relaxation, force constants and local modes, in VASP, in the small cell (98 atoms): 4,715 s on 16 vCPUs (AMD EPYC).", "HSE06 relaxation and displacements, in VASP, in the small cell (98 atoms): 3,668 s on 32 vCPUs (AMD EPYC).", "PBEsol relaxation and displacements, in VASP, in the small cell (98 atoms): 1,049 s on 16 vCPUs (AMD EPYC).", "RPBE relaxation and displacements, in VASP, in the small cell (98 atoms): 843 s on 16 vCPUs (AMD EPYC).", "r²SCAN single point at another spin, in VASP, in the small cell (98 atoms): 113 s on 16 vCPUs (Intel Xeon)."]}